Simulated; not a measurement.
{"property": "segregation of a dopant, solute or vacancy to a planar fault", "host": "ZnO", "host_structure": "wurtzite", "fault": "inversion domain boundary of the type IDB* on (1 0 -1 0)", "guest": "Be on a site of Zn, neutral", "series": ["Guests on sites of Zn at the inversion domain boundary of the type IDB* on (1 0 -1 0) in wurtzite ZnO"], "definition": "A segregation energy is that of the cell with the guest at a site, less that with it at the reference, 7.5 Å from the fault's middle. A negative one means that the fault binds the guest. The two elements change places across the boundary, and one side is shifted by c/2, so that as built no like atoms bond. The record is for this charge alone, which needn't be the stable one.", "method": "r²SCAN, with plane waves and PAW, in a fixed periodic cell of 288 sites, in which the faults lie 17 Å apart and the guest 9.7 Å from its images. The learned potential PET-MAD, which knows no charge, relaxed 24 starts, with the guest or its neighbours pushed off each site. r²SCAN relaxed every atom, from each ideal site, shaken and without symmetry. The plane waves faded out smoothly about a cutoff of 540 eV, with Gaussian smearing of 0.01 eV, and energies are taken to zero width. The k-mesh was 2×2×1, shifted off Γ. The DFT code's search for lower electronic states ran on each final structure, and included magnetic ones. HSE06 and PBEsol repeated the main sites as single points on r²SCAN's structures, at 510 and 510 eV. The structures were scaled by 0.999 for PBEsol, which brings the pure host to that functional's own volume. There is no spin–orbit coupling, and no vibration or temperature. Neighbours are listed out to 2.40 Å, or to 1.22 times the nearest one's distance if that is more.", "known_errors": "No segregation energy has been checked against a measurement. Wider or longer cells moved ten guests' energies by 0.003 eV (3%) on average, and at most by 0.019. A search with about three times the starts, and harder shakes, changed one of 32 cases drawn at random by over 0.01 eV: an interstitial H, by 0.08. None of those guests had a lone pair.", "segregation_energy_on_the_site_nearest_the_fault's_middle_eV": {"r2SCAN": -0.046, "HSE06": -0.061, "PBEsol": -0.039}, "agreement": "The methods agree on the sign. They span 0.022, or 45% of their mean size.", "lowest_site_near_the_fault": {"height_ang": -1.89, "segregation_energy_eV": {"r2SCAN": -0.088, "HSE06": -0.093, "PBEsol": -0.085}}, "sites": [{"height_ang": -0.99, "segregation_energy_eV": {"r2SCAN": -0.046, "HSE06": -0.061, "PBEsol": -0.039}, "r2SCAN": {"without_the_guest": {"neighbours_ang": "2 O at 1.951, 1 O at 1.969, 1 O at 2.029", "bader_charge_e": 1.29}, "neighbours_ang": "3 O at 1.698, 1 O at 1.703", "move_off_the_site_ang": 0.09, "bader_charge_e": 1.77, "gap_on_a_mesh_that_misses_the_band_edges_eV": 2.12}}, {"height_ang": -1.89, "segregation_energy_eV": {"r2SCAN": -0.088, "HSE06": -0.093, "PBEsol": -0.085}, "r2SCAN": {"without_the_guest": {"neighbours_ang": "2 O at 1.952, 2 O at 1.980", "bader_charge_e": 1.3}, "neighbours_ang": "3 O at 1.694, 1 O at 1.712", "move_off_the_site_ang": 0.01, "bader_charge_e": 1.77, "gap_on_a_mesh_that_misses_the_band_edges_eV": 2.12}}, {"height_ang": -3.77, "segregation_energy_eV": {"r2SCAN": -0.01}, "r2SCAN": {"without_the_guest": {"neighbours_ang": "2 O at 1.969, 2 O at 1.976", "bader_charge_e": 1.29}, "neighbours_ang": "1 O at 1.693, 1 O at 1.703, 2 O at 1.708", "move_off_the_site_ang": 0.01, "bader_charge_e": 1.77, "gap_on_a_mesh_that_misses_the_band_edges_eV": 2.12}}, {"height_ang": -4.7, "segregation_energy_eV": {"r2SCAN": -0.005}, "r2SCAN": {"without_the_guest": {"neighbours_ang": "3 O at 1.970, 1 O at 1.979", "bader_charge_e": 1.29}, "neighbours_ang": "2 O at 1.699, 2 O at 1.709", "move_off_the_site_ang": 0.01, "bader_charge_e": 1.77, "gap_on_a_mesh_that_misses_the_band_edges_eV": 2.12}}, {"height_ang": -6.57, "segregation_energy_eV": {"r2SCAN": -0.001}, "r2SCAN": {"without_the_guest": {"neighbours_ang": "3 O at 1.970, 1 O at 1.978", "bader_charge_e": 1.29}, "neighbours_ang": "2 O at 1.697, 2 O at 1.710", "move_off_the_site_ang": 0.01, "bader_charge_e": 1.77, "gap_on_a_mesh_that_misses_the_band_edges_eV": 2.12}}, {"height_ang": -7.5, "role": "the reference", "stands_at_eV": 0.0, "r2SCAN": {"without_the_guest": {"neighbours_ang": "3 O at 1.970, 1 O at 1.979", "bader_charge_e": 1.29}, "neighbours_ang": "2 O at 1.698, 2 O at 1.710", "move_off_the_site_ang": 0.01, "bader_charge_e": 1.77, "gap_on_a_mesh_that_misses_the_band_edges_eV": 2.12}}], "relaxation_volume_at_the_reference_from_the_cell's_pressure_r2SCAN_ang3": -12.5, "clean_fault_r2SCAN": {"energy_mJ_per_m2": 167, "expansion_along_the_normal_ang": 0.059, "volume_for_each_site_ang3": 11.85}, "perfect_crystal_r2SCAN": {"space_group": "P6_3mc (186)", "unstrained_cell_to_which_the_indices_refer": {"a_ang": 3.236, "b_ang": 3.236, "c_ang": 5.212, "alpha": 90.0, "beta": 90.0, "gamma": 120.0}, "bulk_modulus_at_fixed_shape_and_sites_GPa": 150, "unstrained_gap_eV": 1.26}, "structures_r2SCAN": {"about": "The atoms are those nearest the guest, in Å from it, with z along the fault's normal.", "cell_ang": [[9.707, 0.0, 0.0], [0.0, 10.423, 0.0], [0.0, 0.0, 33.743]], "at_a_height_of_-0.99_ang": ["Be 0.000 0.000 0.000", "O 0.000 -1.695 -0.068", "O -1.399 0.587 -0.764", "O 1.399 0.587 -0.764", "O 0.000 0.220 1.689", "Zn 0.000 -1.814 1.905", "Zn -1.594 -2.497 -0.889", "Zn 1.594 -2.497 -0.889", "Zn -1.573 0.046 -2.691", "Zn 1.573 0.046 -2.691", "Zn -1.570 2.578 -0.842", "Zn 1.570 2.578 -0.842", "Zn -3.175 0.097 -0.016", "Zn 3.175 0.096 -0.016", "Zn -1.568 0.748 2.771", "Zn 1.568 0.748 2.771", "O 0.000 3.319 0.026"], "at_the_reference": ["Be 0.000 0.000 0.000", "O 0.000 -1.697 0.006", "O 0.000 0.558 -1.604", "O 1.406 0.555 0.800", "O -1.406 0.555 0.800", "Zn 0.000 -2.525 -1.806", "Zn 1.575 -2.522 0.903", "Zn -1.575 -2.522 0.903", "Zn 0.000 2.548 -1.813", "Zn -1.579 2.545 0.903", "Zn 1.579 2.545 0.904", "Zn 1.581 0.018 -2.704", "Zn -1.581 0.018 -2.704", "Zn 1.574 0.017 2.721", "Zn -1.573 0.017 2.720", "Zn -3.179 0.023 0.011", "Zn 3.179 0.023 0.011", "O 0.000 3.284 0.005"]}, "run_times": ["r²SCAN relaxation of the perfect crystal, in the DFT code (4 atoms): 13 s on 8 vCPUs (AMD EPYC).", "a search of a boundary's structures on the learned potential PET-MAD (48 atoms): 48 s on 16 vCPUs (Intel Xeon).", "r²SCAN relaxation of a fault, with single points of it and of the perfect crystal, in the DFT code (48 atoms): 242 s on 16 vCPUs (AMD EPYC).", "a search of a guest's sites and forms on the learned potential PET-MAD (288 atoms): 176 s on 16 vCPUs (AMD EPYC).", "r²SCAN runs of the wide cell without a guest, in the DFT code, 2 runs (288 atoms): 39 to 182 s each on 16 vCPUs (AMD EPYC, Intel Xeon).", "r²SCAN relaxation and single point of a guest at one site, in the DFT code, 6 runs (288 atoms): 722 to 3,932 s each on 16 vCPUs (AMD EPYC, Intel Xeon).", "HSE06 single points on r²SCAN's structures, in the DFT code (288 atoms): 122 s on one H100.", "PBEsol search for the perfect crystal's volume, in the DFT code (4 atoms): 4 s on 8 vCPUs (AMD EPYC).", "PBEsol single points on r²SCAN's structures, in the DFT code, 3 runs (288 atoms): 403 to 775 s each on 16 vCPUs (AMD EPYC 9755, Intel Xeon)."]}